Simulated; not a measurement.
{"material": "Fm-3m Ca(100) on I-42d CuPN₂(101)", "family": "metals on semiconductors and insulators", "design": {"substrate": "CuPN2", "film": "Ca", "fit": 1}, "method": "One abrupt interface between two stoichiometric slabs in vacuum, at 0 K, with the film strained to the substrate. Indices are on the axes of each space group's standard setting. Each crystal was relaxed beforehand in r²SCAN+rVV10 in VASP. The learned potential PET-MAD ranked its faces and endings, and with D3 chose the arrangement, and but for magnetic metals and some other magnets set the film's thinning and inner displacements and each slab's far face, which DFT holds as they are. r²SCAN+rVV10 in our DFT code (PAW, 480 eV, dipole correction) relaxed up to 6 Å on each side of the interface, and the same atoms of each slab alone, for up to three pairs of endings. The values are those of the pair with the highest work of separation less the cost of its two cuts, which is the potential's less what the bare slabs gain in DFT. Band edges are those of the unstrained bulk crystals in HSE06, plus any spin–orbit shift from r²SCAN in VASP, lined up by the atoms' potentials in each slab's middle, and followed to the interface along any field there.", "check_against_measurements": {"summary": "The barriers were compared with published measurements on 249 pairs, whatever face was measured and with a pair's two barriers related by its measured gap, and were 0.45 eV off for electrons and 0.53 for holes (root mean square), with the largest misses on wide gaps. Their differences between two substrates under one metal beat predicting none, though for electrons only narrowly without the gaps of over 5 eV, but those between two metals on one substrate didn't: they were 0.44 eV off against 0.38, though 70% of those measured at 0.2 eV or more had the right sign. The works were compared with those of 62 pairs, mostly from liquid drops on ceramics or glass and then raised by 28% (the median by which the solid metals' calculated surface energies exceed their liquids' measured surface tensions), and were 0.76 J/m² too high on average, most of all on nitrides, SiC and diamond, and their differences were worse than predicting none (1.04 against 0.54 J/m²). The dipole is unchecked. Where two metals' barriers were calculated to differ by 0.65 eV or more, the measured difference was typically a third of that, so a ranking of metals is the calculation's, and may not hold in real contacts. The 25 electron barriers that were calculated at 0.6 eV or less, with 1.5 eV or more for holes, were 0.5 eV too low on average. About a fifth of the library was added after this comparison: most of its magnets, ordered alloys and semimetals, every crystal of over 24 atoms, and those with Pr, Nd or a noble gas. Eleven electron barriers with those metals, seven of them Cr's, were then 0.77 eV off, or 0.43 without Cr on BN, which was 2.2 eV too low. Three more were stopped unfinished.", "properties": {"electron barrier": {"bar": "missed, with an error in a change of substrate of 0.63 eV, against a bar of 0.40 and 1.31 for predicting no change", "least_change_taken_as_resolved": "0.65 eV"}, "hole barrier": {"bar": "missed, with an error in a change of substrate of 0.80 eV, against a bar of 0.40 and 1.71 for predicting no change", "least_change_taken_as_resolved": "0.8 eV"}}, "failed": {"a barrier's change between two metals on one substrate": "an error of 0.44 eV, against a bar of 0.40 and 0.38 for predicting no change", "work of separation": "an error in a change of 1.04 J/m², against a bar of 0.45 and 0.54 for predicting no change"}}, "known_limit": "Against measurements of liquid metals on crystals with a gap, this method's works of separation did worse than predicting no change. They are those of ideal, clean faces, and can be many times the measured ones, above all on diamond, SiC and nitrides. Our DFT code often warns that a k-mesh, which is shifted off Γ, lacks the crystal's symmetry. For 107 bulk crystals with that warning, the HSE06 gaps were within 0.1 eV of VASP's. Its effect on the slabs is untested.", "warnings": ["Nothing tests how far the two crystals would react in time, or whether this interface could be grown. Other faces, endings or oxygen contents can give very different values."], "caution": "Some of these results are doubtful; see the notes after them.", "substrate": {"formula": "CuPN2", "space_group": "I-42d", "lattice_lengths_A": [4.45, 4.45, 7.667], "face": "(101)", "cells_in_the_ending": 2, "outer_planes_before_relaxing": "Cu, N at 0.5 Å, Cu at 1.0 Å, P₂N₂ at 1.8 Å", "on_the_relaxed_bare_face": "each element's outermost atom lies at a depth of 0.0 Å for Cu, 0.2 Å for N and 1.5 Å for P", "hse06_gap_eV": 3.29, "r2scan_rvv10_gap_without_spin_orbit_coupling_eV": 2.12, "spin_orbit_coupling_included": true, "bare_ionisation_energy_eV": 6.32, "bare_electron_affinity_eV": 3.03}, "film": {"formula": "Ca", "space_group": "Fm-3m", "lattice_lengths_A": [5.555, 5.555, 5.555], "face": "(100)", "cells_in_the_ending": 1, "outer_planes_before_relaxing": "Ca, Ca at 2.8 Å", "note": "The lattice lengths are the unstrained crystal's, and the bare levels the strained film's.", "bare_work_function_eV": 2.85}, "fit": "5 cells of Ca(100) on 4 of CuPN₂(101), with [031] along [10-1], in 78.9 Å² and 185 atoms; the film is strained by +1.3% and +0.9% in the plane and −1.7% along its normal", "values": {"electron_barrier_eV": 1.67, "hole_barrier_eV": 1.62, "work_of_separation_J_per_m2": 3.47, "shortest_distance_across_A": 2.24, "interface_dipole_eV": -1.85}, "standard_errors": {}, "definitions": {"electron_barrier_eV": "The substrate's conduction edge less the Fermi level.", "hole_barrier_eV": "The Fermi level less the substrate's valence edge.", "work_of_separation_J_per_m2": "The energy to part the interface into two relaxed slabs, with the film still strained.", "shortest_distance_across_A": "The shortest distance between an atom of the substrate and one of the film.", "interface_dipole_eV": "How far joining raises the film's levels against the substrate's, from where a common vacuum level puts them."}, "search": ["the learned potential PET-MAD, with D3's dispersion, relaxed 32 placings, and has a work of separation of 3.51 J/m² for this one", "CuPN₂(101) is made neutral by a partly filled outer plane, and ends, before relaxing and in 2 cells of its face, in Cu, N at 0.5 Å, Cu at 1.0 Å, P₂N₂ at 1.8 Å"], "other_endings": [], "bonding": "shortest distance across 2.24 Å (Ca–N, the film's atom first); contacts within 1.17 times their covalent radii and 0.7 Å of both atoms' shortest: Ca–N 16.5 per nm² at 2.24–2.88 Å, Ca–Cu 15.2 per nm² at 2.65–3.06 Å, Ca–P 2.5 per nm² at 2.94–2.96 Å", "structure": {"cell_A": [[0.0, 8.865, 0.0], [-8.9, 0.0, 0.0], [0.0, 0.0, 44.8]], "symbols": "Cu N Cu N N P P N N P P N N Cu Cu N N Cu Cu N N P P N N P P N N Cu Cu N N Cu Cu N N P P N N P P N N Cu Cu N N Cu Cu N N P P N N P P N N Cu Cu N N Cu Cu N N P P N N P P N N Cu N Cu Cu N Cu N N P P N N P P N N Cu Cu N N Cu Cu N N P P N N P P N N Cu Cu N N Cu Cu N N P P N N P P N N Cu Cu N N Cu Cu N N P P N N P P N N Cu Cu N N Cu Cu N N P P N N P P N N Cu N Cu Ca Ca Ca Ca Ca Ca Ca Ca Ca Ca Ca Ca Ca Ca Ca Ca Ca Ca Ca Ca Ca Ca Ca Ca Ca", "substrate_atoms": 160, "positions_from_the_learned_potential_A": [[-4.44, 6.99, 6.91], [-2.9, 8.02, 7.02], [-4.23, 0.45, 7.72], [-1.14, 6.46, 8.35], [-3.33, 2.1, 8.33], [-2.24, 7.7, 8.43], [-4.48, 3.33, 8.33], [-3.7, 4.66, 9.02], [-1.44, 0.25, 8.96], [-4.44, 6.03, 9.43], [-2.21, 1.66, 9.4], [-3.32, 7.24, 9.67], [-1.09, 2.83, 9.67], [-4.44, 8.81, 10.36], [-2.22, 4.38, 10.31], [-0.77, 5.77, 10.9], [-2.98, 1.33, 10.88], [-2.23, 7.14, 11.36], [-4.47, 2.68, 11.34], [-1.11, 8.71, 12.16], [-3.34, 4.27, 12.15], [-2.23, 1.05, 12.3], [-4.45, 5.48, 12.3], [-3.71, 6.87, 12.8], [-1.49, 2.43, 12.8], [-4.45, 8.25, 13.28], [-2.22, 3.82, 13.28], [-3.34, 0.59, 13.43], [-1.11, 5.02, 13.43], [-4.45, 2.16, 14.24], [-2.22, 6.6, 14.24], [-0.74, 7.98, 14.72], [-2.96, 3.55, 14.72], [-2.22, 0.51, 15.2], [-4.45, 4.94, 15.2], [-1.11, 2.08, 16.01], [-3.34, 6.51, 16.01], [-2.22, 3.28, 16.17], [-4.45, 7.71, 16.17], [-3.71, 0.24, 16.65], [-1.49, 4.67, 16.65], [-4.45, 1.62, 17.13], [-2.22, 6.06, 17.13], [-3.34, 2.82, 17.28], [-1.11, 7.25, 17.28], [-4.45, 4.4, 18.09], [-2.22, 8.83, 18.09], [-0.74, 1.35, 18.57], [-2.96, 5.78, 18.57], [-2.22, 2.74, 19.05], [-4.45, 7.17, 19.05], [-1.11, 4.32, 19.86], [-3.34, 8.75, 19.86], [-2.22, 5.51, 20.01], [-4.45, 1.08, 20.01], [-3.71, 2.47, 20.5], [-1.49, 6.9, 20.5], [-4.45, 3.85, 20.99], [-2.23, 8.29, 20.98], [-3.34, 5.06, 21.14], [-1.11, 0.63, 21.14], [-4.43, 6.64, 21.91], [-2.23, 2.18, 21.94], [-0.76, 3.6, 22.4], [-2.97, 8.04, 22.42], [-2.27, 4.95, 22.93], [-4.49, 0.52, 22.98], [-1.14, 6.5, 23.62], [-3.28, 2.05, 23.68], [-2.2, 7.74, 23.85], [-4.43, 3.23, 23.88], [-3.7, 4.64, 24.42], [-1.42, 0.2, 24.4], [-4.45, 6.11, 24.79], [-2.23, 1.6, 24.96], [-3.33, 7.3, 24.97], [-1.03, 2.79, 24.97], [-2.31, 4.14, 25.87], [-0.79, 5.8, 26.25], [-2.46, 2.0, 27.3], [-8.89, 6.99, 6.91], [-7.35, 8.02, 7.02], [-8.68, 0.45, 7.72], [-5.59, 6.46, 8.35], [-7.78, 2.1, 8.33], [-6.69, 7.7, 8.43], [-0.03, 3.33, 8.33], [-8.15, 4.66, 9.02], [-5.89, 0.25, 8.96], [-8.89, 6.03, 9.43], [-6.66, 1.66, 9.4], [-7.77, 7.24, 9.67], [-5.54, 2.83, 9.67], [-8.89, 8.81, 10.36], [-6.67, 4.38, 10.31], [-5.22, 5.77, 10.9], [-7.43, 1.33, 10.88], [-6.68, 7.14, 11.36], [-0.02, 2.68, 11.34], [-5.56, 8.71, 12.16], [-7.79, 4.27, 12.15], [-6.68, 1.05, 12.3], [-0.0, 5.48, 12.3], [-8.16, 6.87, 12.8], [-5.94, 2.43, 12.8], [-8.9, 8.25, 13.28], [-6.68, 3.82, 13.28], [-7.79, 0.59, 13.43], [-5.56, 5.02, 13.43], [-8.9, 2.16, 14.24], [-6.68, 6.6, 14.24], [-5.19, 7.98, 14.72], [-7.41, 3.55, 14.72], [-6.68, 0.51, 15.2], [-8.9, 4.94, 15.2], [-5.56, 2.08, 16.01], [-7.79, 6.51, 16.01], [-6.68, 3.28, 16.17], [-8.9, 7.71, 16.17], [-8.16, 0.24, 16.65], [-5.94, 4.67, 16.65], [-8.9, 1.62, 17.13], [-6.68, 6.06, 17.13], [-7.79, 2.82, 17.28], [-5.56, 7.25, 17.28], [-8.9, 4.4, 18.09], [-6.68, 8.83, 18.09], [-5.19, 1.35, 18.57], [-7.41, 5.78, 18.57], [-6.68, 2.74, 19.05], [-8.9, 7.17, 19.05], [-5.56, 4.32, 19.86], [-7.79, 8.75, 19.86], [-6.68, 5.51, 20.01], [-8.9, 1.08, 20.01], [-8.16, 2.47, 20.5], [-5.94, 6.9, 20.5], [-0.0, 3.86, 20.97], [-6.68, 8.29, 20.97], [-7.79, 5.06, 21.14], [-5.55, 0.62, 21.15], [-0.01, 6.62, 21.91], [-6.64, 2.19, 21.88], [-5.18, 3.57, 22.44], [-7.45, 8.01, 22.39], [-6.67, 4.93, 22.89], [-0.02, 0.52, 22.95], [-5.55, 6.54, 23.62], [-7.74, 2.11, 23.56], [-6.72, 7.71, 23.83], [-8.89, 3.25, 23.79], [-8.17, 4.64, 24.38], [-6.0, 0.22, 24.36], [-0.11, 6.05, 24.83], [-6.8, 1.65, 24.89], [-7.84, 7.22, 24.91], [-5.51, 2.73, 25.03], [-6.7, 5.09, 25.54], [-5.12, 5.96, 26.26], [-6.23, 6.93, 27.55], [-0.34, 2.89, 37.89], [-6.57, 2.01, 35.26], [-0.34, 2.9, 32.55], [-6.65, 1.62, 29.63], [-8.82, 3.61, 26.93], [-5.68, 4.66, 37.89], [-3.01, 3.78, 35.26], [-5.68, 4.67, 32.55], [-2.75, 3.71, 29.83], [-4.93, 3.8, 27.13], [-7.46, 8.21, 37.89], [-4.79, 7.33, 35.26], [-7.46, 8.22, 32.55], [-4.81, 7.28, 29.99], [-8.68, 8.76, 26.42], [-3.9, 1.11, 37.89], [-1.23, 0.23, 35.26], [-3.9, 1.12, 32.55], [-1.49, 0.41, 29.75], [-4.56, 0.25, 26.23], [-2.12, 6.43, 37.89], [-8.35, 5.55, 35.26], [-2.12, 6.44, 32.55], [-8.25, 5.99, 29.52], [-2.66, 6.52, 27.21]], "relaxed_positions_A": [[-4.44, 6.99, 6.91], [-2.9, 8.02, 7.02], [-4.23, 0.45, 7.72], [-1.14, 6.46, 8.35], [-3.33, 2.1, 8.33], [-2.24, 7.7, 8.43], [-4.48, 3.33, 8.33], [-3.7, 4.66, 9.02], [-1.44, 0.25, 8.96], [-4.44, 6.03, 9.43], [-2.21, 1.66, 9.4], [-3.32, 7.24, 9.67], [-1.09, 2.83, 9.67], [-4.44, 8.81, 10.36], [-2.22, 4.38, 10.31], [-0.77, 5.77, 10.9], [-2.98, 1.33, 10.88], [-2.23, 7.14, 11.36], [-4.47, 2.68, 11.34], [-1.11, 8.71, 12.16], [-3.34, 4.27, 12.15], [-2.23, 1.05, 12.3], [-4.45, 5.48, 12.3], [-3.71, 6.87, 12.8], [-1.49, 2.43, 12.8], [-4.45, 8.25, 13.28], [-2.22, 3.82, 13.28], [-3.34, 0.59, 13.43], [-1.11, 5.02, 13.43], [-4.45, 2.16, 14.24], [-2.22, 6.6, 14.24], [-0.74, 7.98, 14.72], [-2.96, 3.55, 14.72], [-2.22, 0.51, 15.2], [-4.45, 4.94, 15.2], [-1.11, 2.08, 16.01], [-3.34, 6.51, 16.01], [-2.22, 3.28, 16.17], [-4.45, 7.71, 16.17], [-3.71, 0.24, 16.65], [-1.49, 4.67, 16.65], [-4.45, 1.62, 17.13], [-2.22, 6.06, 17.13], [-3.34, 2.82, 17.28], [-1.11, 7.25, 17.28], [-4.45, 4.4, 18.09], [-2.22, 8.83, 18.09], [-0.74, 1.35, 18.57], [-2.96, 5.78, 18.57], [-2.22, 2.74, 19.05], [-4.45, 7.17, 19.05], [-1.11, 4.32, 19.86], [-3.34, 8.75, 19.86], [-2.22, 5.51, 20.01], [-4.45, 1.08, 20.01], [-3.71, 2.47, 20.5], [-1.49, 6.9, 20.5], [-4.45, 3.85, 20.99], [-2.23, 8.29, 20.98], [-3.34, 5.05, 21.15], [-1.11, 0.63, 21.15], [-4.43, 6.63, 21.93], [-2.23, 2.18, 21.95], [-0.75, 3.6, 22.41], [-2.97, 8.04, 22.43], [-2.29, 4.93, 22.93], [-4.49, 0.52, 22.96], [-1.15, 6.49, 23.65], [-3.27, 2.07, 23.69], [-2.21, 7.73, 23.86], [-4.43, 3.24, 23.89], [-3.71, 4.64, 24.44], [-1.42, 0.2, 24.42], [-4.46, 6.11, 24.82], [-2.23, 1.61, 24.96], [-3.33, 7.3, 24.99], [-1.03, 2.77, 24.99], [-2.4, 4.1, 26.0], [-0.76, 5.89, 26.31], [-2.47, 1.93, 27.33], [-8.89, 6.99, 6.91], [-7.35, 8.02, 7.02], [-8.68, 0.45, 7.72], [-5.59, 6.46, 8.35], [-7.78, 2.1, 8.33], [-6.69, 7.7, 8.43], [-0.03, 3.33, 8.33], [-8.15, 4.66, 9.02], [-5.89, 0.25, 8.96], [-8.89, 6.03, 9.43], [-6.66, 1.66, 9.4], [-7.77, 7.24, 9.67], [-5.54, 2.83, 9.67], [-8.89, 8.81, 10.36], [-6.67, 4.38, 10.31], [-5.22, 5.77, 10.9], [-7.43, 1.33, 10.88], [-6.68, 7.14, 11.36], [-0.02, 2.68, 11.34], [-5.56, 8.71, 12.16], [-7.79, 4.27, 12.15], [-6.68, 1.05, 12.3], [-0.0, 5.48, 12.3], [-8.16, 6.87, 12.8], [-5.94, 2.43, 12.8], [-8.9, 8.25, 13.28], [-6.68, 3.82, 13.28], [-7.79, 0.59, 13.43], [-5.56, 5.02, 13.43], [-8.9, 2.16, 14.24], [-6.68, 6.6, 14.24], [-5.19, 7.98, 14.72], [-7.41, 3.55, 14.72], [-6.68, 0.51, 15.2], [-8.9, 4.94, 15.2], [-5.56, 2.08, 16.01], [-7.79, 6.51, 16.01], [-6.68, 3.28, 16.17], [-8.9, 7.71, 16.17], [-8.16, 0.24, 16.65], [-5.94, 4.67, 16.65], [-8.9, 1.62, 17.13], [-6.68, 6.06, 17.13], [-7.79, 2.82, 17.28], [-5.56, 7.25, 17.28], [-8.9, 4.4, 18.09], [-6.68, 8.83, 18.09], [-5.19, 1.35, 18.57], [-7.41, 5.78, 18.57], [-6.68, 2.74, 19.05], [-8.9, 7.17, 19.05], [-5.56, 4.32, 19.86], [-7.79, 8.75, 19.86], [-6.68, 5.51, 20.01], [-8.9, 1.08, 20.01], [-8.16, 2.47, 20.5], [-5.94, 6.9, 20.5], [0.0, 3.86, 20.97], [-6.68, 8.29, 20.97], [-7.78, 5.05, 21.15], [-5.56, 0.62, 21.14], [-0.01, 6.62, 21.93], [-6.64, 2.19, 21.89], [-5.18, 3.58, 22.45], [-7.44, 8.01, 22.4], [-6.7, 4.92, 22.92], [-0.04, 0.52, 22.95], [-5.56, 6.52, 23.65], [-7.74, 2.13, 23.58], [-6.71, 7.71, 23.84], [-8.89, 3.26, 23.82], [-8.2, 4.65, 24.42], [-5.99, 0.22, 24.36], [-0.12, 6.07, 24.87], [-6.79, 1.65, 24.88], [-7.82, 7.21, 24.92], [-5.5, 2.71, 25.04], [-6.75, 5.18, 25.63], [-5.1, 5.97, 26.31], [-6.2, 7.0, 27.57], [-0.35, 2.88, 37.89], [-6.58, 2.0, 35.26], [-0.35, 2.89, 32.55], [-6.67, 1.62, 29.65], [-8.88, 3.65, 26.98], [-5.69, 4.65, 37.89], [-3.02, 3.77, 35.26], [-5.69, 4.66, 32.55], [-2.77, 3.69, 29.8], [-4.98, 3.77, 27.13], [-7.47, 8.2, 37.89], [-4.8, 7.32, 35.26], [-7.47, 8.21, 32.55], [-4.81, 7.31, 30.04], [-8.74, 8.75, 26.39], [-3.91, 1.1, 37.89], [-1.24, 0.22, 35.26], [-3.91, 1.11, 32.55], [-1.49, 0.38, 29.78], [-4.53, 0.26, 26.21], [-2.13, 6.42, 37.89], [-8.36, 5.54, 35.26], [-2.13, 6.43, 32.55], [-8.21, 5.97, 29.61], [-2.68, 6.51, 27.26]], "largest_force_eV_per_A": 0.062}, "notes_on_the_results": {"warnings": ["The slab of CuPN₂ carries a field, by which its levels are put 0.32 eV lower at the interface than in its middle. The values are less sure for that.", "Alone, the slab of CuPN₂ has states deep in its gap, as a face that isn't fully reconstructed does. Its bare levels, the dipole and the work may therefore be far from a real surface's, and so may the line-up where the crystals hardly bond.", "The joined cell has rearranged, moving an atom of Cu in CuPN₂ by 3.6 Å and an atom of Ca in Ca by 1.5 Å, and another search could end elsewhere.", "The crystals have begun to react or mix, and the values include that. These atoms have lost at least half of their shortest bonds to their own crystal, and are bonded to the other: 2 Cu of CuPN₂ (from N to Ca)."]}, "run_times": ["structure search with the learned potential PET-MAD and D3 (185 atoms): 630 s on 16 vCPUs (AMD EPYC).", "r²SCAN+rVV10 potentials and edges of a bulk crystal in our DFT code (8 atoms): 6 s on 16 vCPUs (AMD EPYC).", "HSE06 band edges of a bulk crystal in our DFT code (8 atoms): 8 s on 16 vCPUs (AMD EPYC).", "r²SCAN+rVV10 relaxation of a slab in our DFT code, 2 runs (160 to 185 atoms): 260 to 360 s each on 16 vCPUs (AMD EPYC, Intel Xeon).", "r²SCAN+rVV10 single point of a slab in our DFT code, 2 runs (160 to 185 atoms): 245 to 455 s each on 16 vCPUs (AMD EPYC).", "r²SCAN+rVV10 relaxation of a slab in our DFT code (25 atoms): 28 s on 16 vCPUs (AMD EPYC).", "r²SCAN+rVV10 single point of a slab in our DFT code (25 atoms): 33 s on 16 vCPUs (AMD EPYC)."]}